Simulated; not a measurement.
{"formula": "La(BF4)3", "space_group": "P6_3/m", "property": "infrared spectrum", "method": {"name": "r²SCAN, from the harmonic vibrations at Γ and the Born charges", "program": "dft", "known_error": "In our tests of r²SCAN on 200 measured infrared and Raman lines of 41 crystals, half of the frequencies were within 1.6% and nine in ten within 7%, soft ones worst, but no intensity was compared with a measurement."}, "notes": ["By symmetry, the optical modes are 9Ag + 6E1g + 10E2g, seen in Raman spectra alone; 6Au + 9E1u, seen in infrared spectra alone; and 7Bg + 9Bu + 6E2u, seen in neither.", "Only a few kinds of bond are examined in naming a mode's motion, so it may also stretch others.", "The lines are at their harmonic, transverse frequencies. Stability away from Γ wasn't calculated. Intensities are areas, averaged over directions and for a mole of the formula as it's written. A relative one has the largest as 100, and is null where symmetry forbids the line. Brackets give the direction of the field that is absorbed. Only the main shares of the kinetic energy are given.", "The remaining notes are on the crystal's structure and ground state.", "The gap of a halide in r²SCAN is typically 25 to 35% too narrow, by our tests."], "caution": "Some of these results are doubtful; see the notes after them.", "structure": {"cell": {"a": 9.113, "c": 5.895}, "sites": [["La", "2c", "1/3", "2/3", 0.25], ["B", "6h", 0.3846, 0.0935, 0.25], ["F", "6h", 0.0243, 0.4698, 0.25], ["F", "6h", 0.2161, 0.0152, 0.25], ["F", "12i", 0.1996, 0.7421, 0.5563]], "relaxed_in": "r²SCAN", "starting_structure": "a guess, made by putting other elements into another crystal's structure, and relaxing or resizing it with learned potentials"}, "values": {"infrared_active_lines": 15, "strongest_line_cm-1": 913, "its_intensity_km_per_mol": 2685, "total_intensity_km_per_mol": 7882, "highest_polar_longitudinal_frequency_cm-1": 1312, "lines": [{"frequency_cm-1": 57, "symmetry": "Bu", "relative_intensity": null, "raman_active": false, "kinetic_energy": "F 91%", "motion": "shifts BF₄ groups"}, {"frequency_cm-1": 59, "symmetry": "E2u", "relative_intensity": null, "raman_active": false, "kinetic_energy": "F 99%", "motion": "turns BF₄ groups"}, {"frequency_cm-1": 62, "symmetry": "Bg", "relative_intensity": null, "raman_active": false, "kinetic_energy": "F 52%, La 44%"}, {"frequency_cm-1": 64, "symmetry": "E1g", "relative_intensity": null, "raman_active": true, "kinetic_energy": "F 100%", "motion": "turns BF₄ groups"}, {"frequency_cm-1": 67, "symmetry": "E2g", "relative_intensity": null, "raman_active": true, "kinetic_energy": "F 83%, La 15%", "motion": "turns BF₄ groups"}, {"frequency_cm-1": 80, "symmetry": "E1u (⊥ c)", "relative_intensity": 0, "raman_active": false, "kinetic_energy": "F 86%", "motion": "turns BF₄ groups"}, {"frequency_cm-1": 82, "symmetry": "Ag", "relative_intensity": null, "raman_active": true, "kinetic_energy": "F 93%"}, {"frequency_cm-1": 88, "symmetry": "E2g", "relative_intensity": null, "raman_active": true, "kinetic_energy": "F 67%, La 22%", "motion": "shifts BF₄ groups"}, {"frequency_cm-1": 106, "symmetry": "Bg", "relative_intensity": null, "raman_active": false, "kinetic_energy": "F 99%", "motion": "turns BF₄ groups"}, {"frequency_cm-1": 108, "symmetry": "E1g", "relative_intensity": null, "raman_active": true, "kinetic_energy": "F 98%", "motion": "turns BF₄ groups"}, {"frequency_cm-1": 120, "symmetry": "Au (∥ c)", "relative_intensity": 0, "raman_active": false, "kinetic_energy": "F 98%", "motion": "turns BF₄ groups"}, {"frequency_cm-1": 123, "symmetry": "Au (∥ c)", "relative_intensity": 0, "raman_active": false, "kinetic_energy": "F 93%", "motion": "turns BF₄ groups"}, {"frequency_cm-1": 125, "symmetry": "E2u", "relative_intensity": null, "raman_active": false, "kinetic_energy": "F 92%", "motion": "shifts BF₄ groups"}, {"frequency_cm-1": 132, "symmetry": "Bg", "relative_intensity": null, "raman_active": false, "kinetic_energy": "F 88%", "motion": "turns BF₄ groups"}, {"frequency_cm-1": 134, "symmetry": "E1g", "relative_intensity": null, "raman_active": true, "kinetic_energy": "F 92%", "motion": "shifts BF₄ groups"}, {"frequency_cm-1": 144, "symmetry": "Ag", "relative_intensity": null, "raman_active": true, "kinetic_energy": "F 90%", "motion": "shifts BF₄ groups"}, {"frequency_cm-1": 145, "symmetry": "Bu", "relative_intensity": null, "raman_active": false, "kinetic_energy": "F 95%", "motion": "turns BF₄ groups"}, {"frequency_cm-1": 149, "symmetry": "E2g", "relative_intensity": null, "raman_active": true, "kinetic_energy": "F 69%, La 23%", "motion": "shifts BF₄ groups"}, {"frequency_cm-1": 149, "symmetry": "E1u (⊥ c)", "relative_intensity": 0, "raman_active": false, "kinetic_energy": "F 89%", "motion": "shifts BF₄ groups"}, {"frequency_cm-1": 152, "symmetry": "E2u", "relative_intensity": null, "raman_active": false, "kinetic_energy": "F 100%", "motion": "turns BF₄ groups"}, {"frequency_cm-1": 174, "symmetry": "Au (∥ c)", "relative_intensity": 11, "raman_active": false, "kinetic_energy": "La 55%, F 44%", "motion": "stretches La–F"}, {"frequency_cm-1": 176, "symmetry": "Ag", "relative_intensity": null, "raman_active": true, "kinetic_energy": "F 94%"}, {"frequency_cm-1": 178, "symmetry": "Bg", "relative_intensity": null, "raman_active": false, "kinetic_energy": "F 51%, La 46%", "motion": "stretches La–F"}, {"frequency_cm-1": 180, "symmetry": "E1u (⊥ c)", "relative_intensity": 15, "raman_active": false, "kinetic_energy": "La 52%, F 46%", "motion": "stretches La–F"}, {"frequency_cm-1": 181, "symmetry": "Bu", "relative_intensity": null, "raman_active": false, "kinetic_energy": "F 88%", "motion": "shifts BF₄ groups"}, {"frequency_cm-1": 195, "symmetry": "E2g", "relative_intensity": null, "raman_active": true, "kinetic_energy": "F 59%, La 38%"}, {"frequency_cm-1": 339, "symmetry": "E2u", "relative_intensity": null, "raman_active": false, "kinetic_energy": "F 100%", "motion": "bends BF₄ groups"}, {"frequency_cm-1": 342, "symmetry": "Au (∥ c)", "relative_intensity": 0, "raman_active": false, "kinetic_energy": "F 100%", "motion": "bends BF₄ groups"}, {"frequency_cm-1": 350, "symmetry": "E1u (⊥ c)", "relative_intensity": 0, "raman_active": false, "kinetic_energy": "F 100%", "motion": "bends BF₄ groups"}, {"frequency_cm-1": 352, "symmetry": "Ag", "relative_intensity": null, "raman_active": true, "kinetic_energy": "F 100%", "motion": "bends BF₄ groups"}, {"frequency_cm-1": 354, "symmetry": "Bg", "relative_intensity": null, "raman_active": false, "kinetic_energy": "F 100%", "motion": "bends BF₄ groups"}, {"frequency_cm-1": 356, "symmetry": "E1g", "relative_intensity": null, "raman_active": true, "kinetic_energy": "F 100%", "motion": "bends BF₄ groups"}, {"frequency_cm-1": 356, "symmetry": "E2g", "relative_intensity": null, "raman_active": true, "kinetic_energy": "F 99%", "motion": "bends BF₄ groups"}, {"frequency_cm-1": 358, "symmetry": "Bu", "relative_intensity": null, "raman_active": false, "kinetic_energy": "F 100%", "motion": "bends BF₄ groups"}, {"frequency_cm-1": 504, "symmetry": "E2g", "relative_intensity": null, "raman_active": true, "kinetic_energy": "F 89%", "motion": "bends BF₄ groups"}, {"frequency_cm-1": 506, "symmetry": "E1u (⊥ c)", "relative_intensity": 3, "raman_active": false, "kinetic_energy": "F 90%", "motion": "bends BF₄ groups"}, {"frequency_cm-1": 511, "symmetry": "Bu", "relative_intensity": null, "raman_active": false, "kinetic_energy": "F 90%", "motion": "bends BF₄ groups"}, {"frequency_cm-1": 513, "symmetry": "Ag", "relative_intensity": null, "raman_active": true, "kinetic_energy": "F 92%", "motion": "bends BF₄ groups"}, {"frequency_cm-1": 523, "symmetry": "E2g", "relative_intensity": null, "raman_active": true, "kinetic_energy": "F 96%", "motion": "bends BF₄ groups"}, {"frequency_cm-1": 523, "symmetry": "E2u", "relative_intensity": null, "raman_active": false, "kinetic_energy": "F 94%", "motion": "bends BF₄ groups"}, {"frequency_cm-1": 523, "symmetry": "Ag", "relative_intensity": null, "raman_active": true, "kinetic_energy": "F 94%", "motion": "bends BF₄ groups"}, {"frequency_cm-1": 525, "symmetry": "Bg", "relative_intensity": null, "raman_active": false, "kinetic_energy": "F 95%", "motion": "bends BF₄ groups"}, {"frequency_cm-1": 527, "symmetry": "Au (∥ c)", "relative_intensity": 1, "raman_active": false, "kinetic_energy": "F 93%", "motion": "bends BF₄ groups"}, {"frequency_cm-1": 527, "symmetry": "E1g", "relative_intensity": null, "raman_active": true, "kinetic_energy": "F 94%", "motion": "bends BF₄ groups"}, {"frequency_cm-1": 532, "symmetry": "E1u (⊥ c)", "relative_intensity": 1, "raman_active": false, "kinetic_energy": "F 94%", "motion": "bends BF₄ groups"}, {"frequency_cm-1": 546, "symmetry": "Bu", "relative_intensity": null, "raman_active": false, "kinetic_energy": "F 90%", "motion": "bends BF₄ groups"}, {"frequency_cm-1": 764, "symmetry": "Bu", "relative_intensity": null, "raman_active": false, "kinetic_energy": "F 96%", "motion": "stretches B–F symmetrically"}, {"frequency_cm-1": 764, "symmetry": "E2g", "relative_intensity": null, "raman_active": true, "kinetic_energy": "F 96%", "motion": "stretches B–F symmetrically"}, {"frequency_cm-1": 766, "symmetry": "E1u (⊥ c)", "relative_intensity": 7, "raman_active": false, "kinetic_energy": "F 97%", "motion": "stretches B–F symmetrically"}, {"frequency_cm-1": 784, "symmetry": "Ag", "relative_intensity": null, "raman_active": true, "kinetic_energy": "F 98%", "motion": "stretches B–F symmetrically"}, {"frequency_cm-1": 891, "symmetry": "Ag", "relative_intensity": null, "raman_active": true, "kinetic_energy": "B 85%", "motion": "stretches B–F antisymmetrically"}, {"frequency_cm-1": 902, "symmetry": "E1g", "relative_intensity": null, "raman_active": true, "kinetic_energy": "B 84%, F 16%", "motion": "stretches B–F antisymmetrically"}, {"frequency_cm-1": 913, "symmetry": "E1u (⊥ c)", "relative_intensity": 100, "raman_active": false, "kinetic_energy": "B 84%, F 16%", "motion": "stretches B–F antisymmetrically"}, {"frequency_cm-1": 914, "symmetry": "E2u", "relative_intensity": null, "raman_active": false, "kinetic_energy": "B 85%, F 15%", "motion": "stretches B–F antisymmetrically"}, {"frequency_cm-1": 917, "symmetry": "Au (∥ c)", "relative_intensity": 96, "raman_active": false, "kinetic_energy": "B 84%, F 15%", "motion": "stretches B–F antisymmetrically"}, {"frequency_cm-1": 937, "symmetry": "E2g", "relative_intensity": null, "raman_active": true, "kinetic_energy": "B 85%, F 15%", "motion": "stretches B–F antisymmetrically"}, {"frequency_cm-1": 954, "symmetry": "Bg", "relative_intensity": null, "raman_active": false, "kinetic_energy": "B 85%", "motion": "stretches B–F antisymmetrically"}, {"frequency_cm-1": 999, "symmetry": "Bu", "relative_intensity": null, "raman_active": false, "kinetic_energy": "B 77%, F 23%", "motion": "stretches B–F antisymmetrically"}, {"frequency_cm-1": 1258, "symmetry": "E2g", "relative_intensity": null, "raman_active": true, "kinetic_energy": "B 73%, F 26%", "motion": "stretches B–F antisymmetrically"}, {"frequency_cm-1": 1266, "symmetry": "E1u (⊥ c)", "relative_intensity": 55, "raman_active": false, "kinetic_energy": "B 74%, F 26%", "motion": "stretches B–F antisymmetrically"}, {"frequency_cm-1": 1284, "symmetry": "Bu", "relative_intensity": null, "raman_active": false, "kinetic_energy": "B 75%, F 25%", "motion": "stretches B–F antisymmetrically"}, {"frequency_cm-1": 1328, "symmetry": "Ag", "relative_intensity": null, "raman_active": true, "kinetic_energy": "B 75%, F 25%", "motion": "stretches B–F antisymmetrically"}]}, "ground_state": {"method": "r²SCAN", "program": "dft", "energy_above_hull_meV_per_atom": 0, "magnetic_order": "none"}, "notes_on_the_results": {"notes": ["The second strongest line, at 917 cm⁻¹, is 96% as strong as the strongest, so a small error could make them change places.", "The Born charges, as means over directions and each element's atoms, are 3.97 for La, 2.51 for B and −0.96 for F. A line's dipole needn't follow from the mean Born charges, since their principal values run from −2.00 to −0.52 for F."]}, "run_times": {"this_property": ["r²SCAN DFPT Γ-point phonons, permittivity and Born charges with their ground state (32 atoms, 36 k-points, further k-points of its own for the field's response): 60 s on 16 vCPUs (AMD EPYC)."]}}